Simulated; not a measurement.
{"series": "On ScF₃(100) at its fivefold site, one Sc atom takes 1 of a neutral base", "what_changes": "the ligand", "about": "These values are gathered from the members' own records, and the series may have further members that aren't given here. A pair of members is compared in the methods that have both. The methods disagree on it if two put it in opposite orders, each by more than any stated margin, and it's otherwise too close to tell if one is within that margin. Signs are counted likewise. A percentage is null where the mean size is within the margin. Agreement between methods doesn't show that they're right.", "quantities": [{"quantity": "the energy to take up the last ligand, in eV", "methods_and_checks": ["A model of a step in thermal atomic layer etching. Materials and reagents are varied systematically, so this pair needn't be a known or workable etch. Each value is the energy of its equation's right side less the left, so a large positive one is a very unfavourable step. What isn't in square brackets is a gas. Each gas is the one written molecule, though some would condense or form dimers, as those of Al and Ga do strongly. Plane-wave PAW DFT, with no zero-point terms. Learned potentials proposed the structures, r²SCAN+rVV10 converged them, and any other method is a single point on those. RPBE has no dispersion term, so can put a state that dispersion binds, as it does a large adsorbed molecule, far too high. This sort of step hasn't been checked against measurements on surfaces. With two or more ligands on the atom, one search alone can miss a far lower form. "], "members": [{"member": "CH₃CN", "note": "[surface] + CH₃CN → [Sc with 1 CH₃CN]. Its own record lists a doubt.", "r²SCAN+rVV10": -1.55, "HSE06-D3(BJ)": -1.51, "rev-vdW-DF2": -1.39, "RPBE": -0.88, "ωB97M-V": -1.57}, {"member": "CO", "note": "[surface] + CO → [Sc with 1 CO]. Its own record lists a doubt.", "r²SCAN+rVV10": -0.69, "HSE06-D3(BJ)": -0.64, "rev-vdW-DF2": -0.61, "RPBE": -0.3, "ωB97M-V": -0.66}, {"member": "DME", "note": "[surface] + DME → [Sc with 1 DME]. DME is 1,2-dimethoxyethane. Its own record lists a doubt.", "r²SCAN+rVV10": -2.21, "HSE06-D3(BJ)": -1.88, "rev-vdW-DF2": -1.8, "RPBE": -0.35, "ωB97M-V": -2.31}, {"member": "NH₃", "note": "[surface] + NH₃ → [Sc with 1 NH₃]. Its own record lists a doubt.", "r²SCAN+rVV10": -1.82, "HSE06-D3(BJ)": -1.77, "rev-vdW-DF2": -1.66, "RPBE": -1.2, "ωB97M-V": -1.84}, {"member": "NMe₃", "note": "[surface] + NMe₃ → [Sc with 1 NMe₃]. NMe₃ is trimethylamine. Its own record lists a doubt.", "r²SCAN+rVV10": -1.79, "HSE06-D3(BJ)": -1.7, "rev-vdW-DF2": -1.52, "RPBE": -0.54, "ωB97M-V": -1.81}, {"member": "N₂H₄", "note": "[surface] + N₂H₄ → [Sc with 1 N₂H₄]. Its own record lists a doubt.", "r²SCAN+rVV10": -2.07, "HSE06-D3(BJ)": -1.94, "rev-vdW-DF2": -1.87, "RPBE": -1.1, "ωB97M-V": -2.04}, {"member": "PEt₃", "note": "[surface] + PEt₃ → [Sc with 1 PEt₃]. PEt₃ is triethylphosphine. Its own record lists a doubt.", "r²SCAN+rVV10": -1.86, "HSE06-D3(BJ)": -1.91, "rev-vdW-DF2": -1.56, "RPBE": -0.42, "ωB97M-V": -1.82}, {"member": "PMe₃", "note": "[surface] + PMe₃ → [Sc with 1 PMe₃]. PMe₃ is trimethylphosphine. Its own record lists a doubt.", "r²SCAN+rVV10": -1.71, "HSE06-D3(BJ)": -1.78, "rev-vdW-DF2": -1.5, "RPBE": -0.74, "ωB97M-V": -1.67}, {"member": "THF", "note": "[surface] + THF → [Sc with 1 THF]. THF is tetrahydrofuran. Its own record lists a doubt.", "r²SCAN+rVV10": -1.84, "HSE06-D3(BJ)": -1.78, "rev-vdW-DF2": -1.62, "RPBE": -0.82, "ωB97M-V": -1.87}, {"member": "TMEDA", "note": "[surface] + TMEDA → [Sc with 1 TMEDA]. With 1 TMEDA, 1 of the surface's own F has gone to a new site, and that state's energy includes this, on which the methods can differ much. TMEDA is tetramethylethylenediamine. Its own record lists a doubt.", "r²SCAN+rVV10": -2.63, "HSE06-D3(BJ)": -2.49, "rev-vdW-DF2": -2.22, "RPBE": -0.56, "ωB97M-V": -2.69}, {"member": "en", "note": "[surface] + en → [Sc with 1 en]. en is ethylenediamine. Its own record lists a doubt.", "r²SCAN+rVV10": -2.58, "HSE06-D3(BJ)": -2.45, "rev-vdW-DF2": -2.26, "RPBE": -1.14, "ωB97M-V": -2.55}, {"member": "py", "note": "[surface] + pyridine → [Sc with 1 py]. py is pyridine. Its own record lists a doubt.", "r²SCAN+rVV10": -1.84, "HSE06-D3(BJ)": -1.81, "rev-vdW-DF2": -1.65, "RPBE": -0.93, "ωB97M-V": -1.85}], "agreement": {"margin": 0.03, "all methods but RPBE": {"on_each_member's_sign": {"agree": 12, "disagree": 0}, "on_each_pair's_order": {"agree": 50, "disagree": 6, "too_close_to_tell": 10}}, "all methods": {"on_each_member's_sign": {"agree": 12, "disagree": 0}, "on_each_pair's_order": {"agree": 30, "disagree": 28, "too_close_to_tell": 8}}, "HSE06-D3(BJ) against r²SCAN+rVV10": {"on_each_member's_sign": {"agree": 12, "disagree": 0}, "on_each_pair's_order": {"agree": 53, "disagree": 2, "too_close_to_tell": 11}, "mean_difference": 0.0775, "mean_absolute_difference_as_percent_of_the_mean_size": 5.2, "mean_absolute_difference_in_changes_between_members_as_percent_of_their_mean_size": 20.7}, "rev-vdW-DF2 against r²SCAN+rVV10": {"on_each_member's_sign": {"agree": 12, "disagree": 0}, "on_each_pair's_order": {"agree": 56, "disagree": 3, "too_close_to_tell": 7}, "mean_difference": 0.244, "mean_absolute_difference_as_percent_of_the_mean_size": 13.0, "mean_absolute_difference_in_changes_between_members_as_percent_of_their_mean_size": 21.8}, "ωB97M-V against r²SCAN+rVV10": {"on_each_member's_sign": {"agree": 12, "disagree": 0}, "on_each_pair's_order": {"agree": 58, "disagree": 0, "too_close_to_tell": 8}, "mean_difference": -0.0075, "mean_absolute_difference_as_percent_of_the_mean_size": 1.9, "mean_absolute_difference_in_changes_between_members_as_percent_of_their_mean_size": 9.2}, "RPBE against r²SCAN+rVV10": {"on_each_member's_sign": {"agree": 12, "disagree": 0}, "on_each_pair's_order": {"agree": 34, "disagree": 25, "too_close_to_tell": 7}, "mean_difference": 1.13, "mean_absolute_difference_as_percent_of_the_mean_size": 60.2, "mean_absolute_difference_in_changes_between_members_as_percent_of_their_mean_size": 108.3}}}, {"quantity": "the energy for the atom to leave with its ligands, in eV", "methods_and_checks": ["A model of a step in thermal atomic layer etching. Materials and reagents are varied systematically, so this pair needn't be a known or workable etch. Each value is the energy of its equation's right side less the left, so a large positive one is a very unfavourable step. What isn't in square brackets is a gas. Each gas is the one written molecule, though some would condense or form dimers, as those of Al and Ga do strongly. Plane-wave PAW DFT, with no zero-point terms. Learned potentials proposed the structures, r²SCAN+rVV10 converged them, and any other method is a single point on those. RPBE has no dispersion term, so can put a state that dispersion binds, as it does a large adsorbed molecule, far too high. This sort of step hasn't been checked against measurements on surfaces. With two or more ligands on the atom, one search alone can miss a far lower form. "], "members": [{"member": "CH₃CN", "note": "[Sc with 1 CH₃CN] → [vacancy] + ScF₃(CH₃CN). In r²SCAN+rVV10 the vacancy can heal by 0.5 eV. Its own record lists a doubt.", "r²SCAN+rVV10": 5.29, "HSE06-D3(BJ)": 5.77, "rev-vdW-DF2": 4.93, "RPBE": 4.41, "ωB97M-V": 5.39}, {"member": "CO", "note": "[Sc with 1 CO] → [vacancy] + ScF₃(CO). In r²SCAN+rVV10 the vacancy can heal by 0.5 eV. Its own record lists a doubt.", "r²SCAN+rVV10": 5.11, "HSE06-D3(BJ)": 5.58, "rev-vdW-DF2": 4.8, "RPBE": 4.43, "ωB97M-V": 5.19}, {"member": "DME", "note": "[Sc with 1 DME] → [vacancy] + ScF₃(DME). In r²SCAN+rVV10 the vacancy can heal by 0.5 eV. Its own record lists a doubt.", "r²SCAN+rVV10": 5.25, "HSE06-D3(BJ)": 5.58, "rev-vdW-DF2": 4.79, "RPBE": 3.71, "ωB97M-V": 5.42}, {"member": "NH₃", "note": "[Sc with 1 NH₃] → [vacancy] + ScF₃(NH₃). In r²SCAN+rVV10 the vacancy can heal by 0.5 eV. Its own record lists a doubt.", "r²SCAN+rVV10": 5.35, "HSE06-D3(BJ)": 5.82, "rev-vdW-DF2": 5.02, "RPBE": 4.55, "ωB97M-V": 5.44}, {"member": "NMe₃", "note": "[Sc with 1 NMe₃] → [vacancy] + ScF₃(NMe₃). In r²SCAN+rVV10 the vacancy can heal by 0.5 eV. Its own record lists a doubt.", "r²SCAN+rVV10": 5.1, "HSE06-D3(BJ)": 5.58, "rev-vdW-DF2": 4.7, "RPBE": 3.9, "ωB97M-V": 5.21}, {"member": "N₂H₄", "note": "[Sc with 1 N₂H₄] → [vacancy] + ScF₃(N₂H₄). In r²SCAN+rVV10 the vacancy can heal by 0.5 eV. Its own record lists a doubt.", "r²SCAN+rVV10": 5.56, "HSE06-D3(BJ)": 5.98, "rev-vdW-DF2": 5.2, "RPBE": 4.48, "ωB97M-V": 5.62}, {"member": "PEt₃", "note": "[Sc with 1 PEt₃] → [vacancy] + ScF₃(PEt₃). In r²SCAN+rVV10 the vacancy can heal by 0.5 eV. Its own record lists a doubt.", "r²SCAN+rVV10": 5.41, "HSE06-D3(BJ)": 5.93, "rev-vdW-DF2": 4.95, "RPBE": 3.87, "ωB97M-V": 5.5}, {"member": "PMe₃", "note": "[Sc with 1 PMe₃] → [vacancy] + ScF₃(PMe₃). In r²SCAN+rVV10 the vacancy can heal by 0.5 eV. Its own record lists a doubt.", "r²SCAN+rVV10": 5.37, "HSE06-D3(BJ)": 5.92, "rev-vdW-DF2": 5.0, "RPBE": 4.24, "ωB97M-V": 5.46}, {"member": "THF", "note": "[Sc with 1 THF] → [vacancy] + ScF₃(THF). In r²SCAN+rVV10 the vacancy can heal by 0.5 eV. Its own record lists a doubt.", "r²SCAN+rVV10": 5.35, "HSE06-D3(BJ)": 5.84, "rev-vdW-DF2": 4.98, "RPBE": 4.29, "ωB97M-V": 5.44}, {"member": "TMEDA", "note": "[Sc with 1 TMEDA] → [vacancy] + ScF₃(TMEDA). With 1 TMEDA, 1 of the surface's own F has gone to a new site, and that state's energy includes this, on which the methods can differ much. In r²SCAN+rVV10 the vacancy can heal by 0.5 eV. Its own record lists a doubt.", "r²SCAN+rVV10": 5.27, "HSE06-D3(BJ)": 5.76, "rev-vdW-DF2": 4.84, "RPBE": 3.63, "ωB97M-V": 5.4}, {"member": "en", "note": "[Sc with 1 en] → [vacancy] + ScF₃(en). In r²SCAN+rVV10 the vacancy can heal by 0.5 eV. Its own record lists a doubt.", "r²SCAN+rVV10": 5.42, "HSE06-D3(BJ)": 5.86, "rev-vdW-DF2": 5.01, "RPBE": 4.12, "ωB97M-V": 5.47}, {"member": "py", "note": "[Sc with 1 py] → [vacancy] + ScF₃(py). In r²SCAN+rVV10 the vacancy can heal by 0.5 eV. Its own record lists a doubt.", "r²SCAN+rVV10": 5.27, "HSE06-D3(BJ)": 5.75, "rev-vdW-DF2": 4.9, "RPBE": 4.25, "ωB97M-V": 5.35}], "agreement": {"margin": 0.03, "all methods but RPBE": {"on_each_member's_sign": {"agree": 12, "disagree": 0}, "on_each_pair's_order": {"agree": 44, "disagree": 6, "too_close_to_tell": 16}}, "all methods": {"on_each_member's_sign": {"agree": 12, "disagree": 0}, "on_each_pair's_order": {"agree": 28, "disagree": 28, "too_close_to_tell": 10}}, "HSE06-D3(BJ) against r²SCAN+rVV10": {"on_each_member's_sign": {"agree": 12, "disagree": 0}, "on_each_pair's_order": {"agree": 51, "disagree": 1, "too_close_to_tell": 14}, "mean_difference": 0.468, "mean_absolute_difference_as_percent_of_the_mean_size": 8.8, "mean_absolute_difference_in_changes_between_members_as_percent_of_their_mean_size": 38.9}, "rev-vdW-DF2 against r²SCAN+rVV10": {"on_each_member's_sign": {"agree": 12, "disagree": 0}, "on_each_pair's_order": {"agree": 48, "disagree": 2, "too_close_to_tell": 16}, "mean_difference": -0.386, "mean_absolute_difference_as_percent_of_the_mean_size": 7.3, "mean_absolute_difference_in_changes_between_members_as_percent_of_their_mean_size": 37.4}, "ωB97M-V against r²SCAN+rVV10": {"on_each_member's_sign": {"agree": 12, "disagree": 0}, "on_each_pair's_order": {"agree": 50, "disagree": 0, "too_close_to_tell": 16}, "mean_difference": 0.095, "mean_absolute_difference_as_percent_of_the_mean_size": 1.8, "mean_absolute_difference_in_changes_between_members_as_percent_of_their_mean_size": 23.1}, "RPBE against r²SCAN+rVV10": {"on_each_member's_sign": {"agree": 12, "disagree": 0}, "on_each_pair's_order": {"agree": 31, "disagree": 22, "too_close_to_tell": 13}, "mean_difference": -1.16, "mean_absolute_difference_as_percent_of_the_mean_size": 21.8, "mean_absolute_difference_in_changes_between_members_as_percent_of_their_mean_size": 242.7}}}, {"quantity": "the energy of the whole removal from this site, in eV", "methods_and_checks": ["A model of a step in thermal atomic layer etching. Materials and reagents are varied systematically, so this pair needn't be a known or workable etch. Each value is the energy of its equation's right side less the left, so a large positive one is a very unfavourable step. What isn't in square brackets is a gas. Each gas is the one written molecule, though some would condense or form dimers, as those of Al and Ga do strongly. Plane-wave PAW DFT, with no zero-point terms. Learned potentials proposed the structures, r²SCAN+rVV10 converged them, and any other method is a single point on those. RPBE has no dispersion term, so can put a state that dispersion binds, as it does a large adsorbed molecule, far too high. This sort of step hasn't been checked against measurements on surfaces. With two or more ligands on the atom, one search alone can miss a far lower form. "], "members": [{"member": "CH₃CN", "note": "[surface] + CH₃CN → [vacancy] + ScF₃(CH₃CN). In r²SCAN+rVV10 the vacancy can heal by 0.5 eV. Its own record lists a doubt.", "r²SCAN+rVV10": 3.74, "HSE06-D3(BJ)": 4.26, "rev-vdW-DF2": 3.55, "RPBE": 3.53, "ωB97M-V": 3.82}, {"member": "CO", "note": "[surface] + CO → [vacancy] + ScF₃(CO). In r²SCAN+rVV10 the vacancy can heal by 0.5 eV. Its own record lists a doubt.", "r²SCAN+rVV10": 4.42, "HSE06-D3(BJ)": 4.94, "rev-vdW-DF2": 4.19, "RPBE": 4.12, "ωB97M-V": 4.53}, {"member": "DME", "note": "[surface] + DME → [vacancy] + ScF₃(DME). In r²SCAN+rVV10 the vacancy can heal by 0.5 eV. Its own record lists a doubt.", "r²SCAN+rVV10": 3.04, "HSE06-D3(BJ)": 3.69, "rev-vdW-DF2": 2.99, "RPBE": 3.36, "ωB97M-V": 3.11}, {"member": "NH₃", "note": "[surface] + NH₃ → [vacancy] + ScF₃(NH₃). In r²SCAN+rVV10 the vacancy can heal by 0.5 eV. Its own record lists a doubt.", "r²SCAN+rVV10": 3.53, "HSE06-D3(BJ)": 4.05, "rev-vdW-DF2": 3.36, "RPBE": 3.35, "ωB97M-V": 3.6}, {"member": "NMe₃", "note": "[surface] + NMe₃ → [vacancy] + ScF₃(NMe₃). In r²SCAN+rVV10 the vacancy can heal by 0.5 eV. Its own record lists a doubt.", "r²SCAN+rVV10": 3.31, "HSE06-D3(BJ)": 3.89, "rev-vdW-DF2": 3.18, "RPBE": 3.36, "ωB97M-V": 3.4}, {"member": "N₂H₄", "note": "[surface] + N₂H₄ → [vacancy] + ScF₃(N₂H₄). In r²SCAN+rVV10 the vacancy can heal by 0.5 eV. Its own record lists a doubt.", "r²SCAN+rVV10": 3.49, "HSE06-D3(BJ)": 4.03, "rev-vdW-DF2": 3.33, "RPBE": 3.39, "ωB97M-V": 3.58}, {"member": "PEt₃", "note": "[surface] + PEt₃ → [vacancy] + ScF₃(PEt₃). In r²SCAN+rVV10 the vacancy can heal by 0.5 eV. Its own record lists a doubt.", "r²SCAN+rVV10": 3.55, "HSE06-D3(BJ)": 4.01, "rev-vdW-DF2": 3.4, "RPBE": 3.45, "ωB97M-V": 3.68}, {"member": "PMe₃", "note": "[surface] + PMe₃ → [vacancy] + ScF₃(PMe₃). In r²SCAN+rVV10 the vacancy can heal by 0.5 eV. Its own record lists a doubt.", "r²SCAN+rVV10": 3.66, "HSE06-D3(BJ)": 4.14, "rev-vdW-DF2": 3.5, "RPBE": 3.5, "ωB97M-V": 3.79}, {"member": "THF", "note": "[surface] + THF → [vacancy] + ScF₃(THF). In r²SCAN+rVV10 the vacancy can heal by 0.5 eV. Its own record lists a doubt.", "r²SCAN+rVV10": 3.51, "HSE06-D3(BJ)": 4.06, "rev-vdW-DF2": 3.36, "RPBE": 3.47, "ωB97M-V": 3.57}, {"member": "TMEDA", "note": "[surface] + TMEDA → [vacancy] + ScF₃(TMEDA). In r²SCAN+rVV10 the vacancy can heal by 0.5 eV. Its own record lists a doubt.", "r²SCAN+rVV10": 2.64, "HSE06-D3(BJ)": 3.27, "rev-vdW-DF2": 2.62, "RPBE": 3.07, "ωB97M-V": 2.72}, {"member": "en", "note": "[surface] + en → [vacancy] + ScF₃(en). In r²SCAN+rVV10 the vacancy can heal by 0.5 eV. Its own record lists a doubt.", "r²SCAN+rVV10": 2.83, "HSE06-D3(BJ)": 3.41, "rev-vdW-DF2": 2.75, "RPBE": 2.98, "ωB97M-V": 2.92}, {"member": "py", "note": "[surface] + pyridine → [vacancy] + ScF₃(py). In r²SCAN+rVV10 the vacancy can heal by 0.5 eV. Its own record lists a doubt.", "r²SCAN+rVV10": 3.43, "HSE06-D3(BJ)": 3.94, "rev-vdW-DF2": 3.25, "RPBE": 3.32, "ωB97M-V": 3.5}], "agreement": {"margin": 0.03, "all methods but RPBE": {"on_each_member's_sign": {"agree": 12, "disagree": 0}, "on_each_pair's_order": {"agree": 59, "disagree": 2, "too_close_to_tell": 5}}, "all methods": {"on_each_member's_sign": {"agree": 12, "disagree": 0}, "on_each_pair's_order": {"agree": 49, "disagree": 6, "too_close_to_tell": 11}}, "HSE06-D3(BJ) against r²SCAN+rVV10": {"on_each_member's_sign": {"agree": 12, "disagree": 0}, "on_each_pair's_order": {"agree": 60, "disagree": 1, "too_close_to_tell": 5}, "mean_difference": 0.545, "mean_absolute_difference_as_percent_of_the_mean_size": 15.9, "mean_absolute_difference_in_changes_between_members_as_percent_of_their_mean_size": 12.9}, "rev-vdW-DF2 against r²SCAN+rVV10": {"on_each_member's_sign": {"agree": 12, "disagree": 0}, "on_each_pair's_order": {"agree": 62, "disagree": 0, "too_close_to_tell": 4}, "mean_difference": -0.139, "mean_absolute_difference_as_percent_of_the_mean_size": 4.1, "mean_absolute_difference_in_changes_between_members_as_percent_of_their_mean_size": 13.4}, "ωB97M-V against r²SCAN+rVV10": {"on_each_member's_sign": {"agree": 12, "disagree": 0}, "on_each_pair's_order": {"agree": 61, "disagree": 0, "too_close_to_tell": 5}, "mean_difference": 0.0892, "mean_absolute_difference_as_percent_of_the_mean_size": 2.6, "mean_absolute_difference_in_changes_between_members_as_percent_of_their_mean_size": 5.1}, "RPBE against r²SCAN+rVV10": {"on_each_member's_sign": {"agree": 12, "disagree": 0}, "on_each_pair's_order": {"agree": 50, "disagree": 4, "too_close_to_tell": 12}, "mean_difference": -0.0208, "mean_absolute_difference_as_percent_of_the_mean_size": 5.2, "mean_absolute_difference_in_changes_between_members_as_percent_of_their_mean_size": 48.7}}}, {"quantity": "the energy of the whole removal from the bulk crystal, in eV", "methods_and_checks": ["A model of a step in thermal atomic layer etching. Materials and reagents are varied systematically, so this pair needn't be a known or workable etch. Each value is the energy of its equation's right side less the left, so a large positive one is a very unfavourable step. What isn't in square brackets is a gas. Each gas is the one written molecule, though some would condense or form dimers, as those of Al and Ga do strongly. Plane-wave PAW DFT, with no zero-point terms. Learned potentials proposed the structures, r²SCAN+rVV10 converged them, and any other method is a single point on those. RPBE has no dispersion term, so can put a state that dispersion binds, as it does a large adsorbed molecule, far too high. This sort of step hasn't been checked against measurements on surfaces. With two or more ligands on the atom, one search alone can miss a far lower form. "], "members": [{"member": "CH₃CN", "note": "[Sc's share of the crystal] + CH₃CN → ScF₃(CH₃CN). Its own record lists a doubt.", "r²SCAN+rVV10": 2.46, "HSE06-D3(BJ)": 2.43, "rev-vdW-DF2": 2.04, "RPBE": 1.44, "ωB97M-V": 2.52}, {"member": "CO", "note": "[Sc's share of the crystal] + CO → ScF₃(CO). Its own record lists a doubt.", "r²SCAN+rVV10": 3.14, "HSE06-D3(BJ)": 3.11, "rev-vdW-DF2": 2.68, "RPBE": 2.03, "ωB97M-V": 3.22}, {"member": "DME", "note": "[Sc's share of the crystal] + DME → ScF₃(DME). Its own record lists a doubt.", "r²SCAN+rVV10": 1.76, "HSE06-D3(BJ)": 1.86, "rev-vdW-DF2": 1.48, "RPBE": 1.27, "ωB97M-V": 1.81}, {"member": "NH₃", "note": "[Sc's share of the crystal] + NH₃ → ScF₃(NH₃). Its own record lists a doubt.", "r²SCAN+rVV10": 2.25, "HSE06-D3(BJ)": 2.22, "rev-vdW-DF2": 1.84, "RPBE": 1.26, "ωB97M-V": 2.3}, {"member": "NMe₃", "note": "[Sc's share of the crystal] + NMe₃ → ScF₃(NMe₃). Its own record lists a doubt.", "r²SCAN+rVV10": 2.04, "HSE06-D3(BJ)": 2.06, "rev-vdW-DF2": 1.67, "RPBE": 1.27, "ωB97M-V": 2.1}, {"member": "N₂H₄", "note": "[Sc's share of the crystal] + N₂H₄ → ScF₃(N₂H₄). Its own record lists a doubt.", "r²SCAN+rVV10": 2.21, "HSE06-D3(BJ)": 2.2, "rev-vdW-DF2": 1.82, "RPBE": 1.3, "ωB97M-V": 2.27}, {"member": "PEt₃", "note": "[Sc's share of the crystal] + PEt₃ → ScF₃(PEt₃). Its own record lists a doubt.", "r²SCAN+rVV10": 2.27, "HSE06-D3(BJ)": 2.18, "rev-vdW-DF2": 1.89, "RPBE": 1.36, "ωB97M-V": 2.37}, {"member": "PMe₃", "note": "[Sc's share of the crystal] + PMe₃ → ScF₃(PMe₃). Its own record lists a doubt.", "r²SCAN+rVV10": 2.39, "HSE06-D3(BJ)": 2.31, "rev-vdW-DF2": 1.99, "RPBE": 1.41, "ωB97M-V": 2.49}, {"member": "THF", "note": "[Sc's share of the crystal] + THF → ScF₃(THF). Its own record lists a doubt.", "r²SCAN+rVV10": 2.23, "HSE06-D3(BJ)": 2.23, "rev-vdW-DF2": 1.85, "RPBE": 1.38, "ωB97M-V": 2.27}, {"member": "TMEDA", "note": "[Sc's share of the crystal] + TMEDA → ScF₃(TMEDA). Its own record lists a doubt.", "r²SCAN+rVV10": 1.36, "HSE06-D3(BJ)": 1.44, "rev-vdW-DF2": 1.11, "RPBE": 0.98, "ωB97M-V": 1.41}, {"member": "en", "note": "[Sc's share of the crystal] + en → ScF₃(en). Its own record lists a doubt.", "r²SCAN+rVV10": 1.56, "HSE06-D3(BJ)": 1.58, "rev-vdW-DF2": 1.24, "RPBE": 0.89, "ωB97M-V": 1.61}, {"member": "py", "note": "[Sc's share of the crystal] + pyridine → ScF₃(py). Its own record lists a doubt.", "r²SCAN+rVV10": 2.15, "HSE06-D3(BJ)": 2.11, "rev-vdW-DF2": 1.73, "RPBE": 1.23, "ωB97M-V": 2.19}], "agreement": {"margin": 0.03, "all methods but RPBE": {"on_each_member's_sign": {"agree": 12, "disagree": 0}, "on_each_pair's_order": {"agree": 59, "disagree": 2, "too_close_to_tell": 5}}, "all methods": {"on_each_member's_sign": {"agree": 12, "disagree": 0}, "on_each_pair's_order": {"agree": 49, "disagree": 6, "too_close_to_tell": 11}}, "HSE06-D3(BJ) against r²SCAN+rVV10": {"on_each_member's_sign": {"agree": 12, "disagree": 0}, "on_each_pair's_order": {"agree": 60, "disagree": 1, "too_close_to_tell": 5}, "mean_difference": -0.0075, "mean_absolute_difference_as_percent_of_the_mean_size": 2.1, "mean_absolute_difference_in_changes_between_members_as_percent_of_their_mean_size": 12.8}, "rev-vdW-DF2 against r²SCAN+rVV10": {"on_each_member's_sign": {"agree": 12, "disagree": 0}, "on_each_pair's_order": {"agree": 62, "disagree": 0, "too_close_to_tell": 4}, "mean_difference": -0.373, "mean_absolute_difference_as_percent_of_the_mean_size": 17.4, "mean_absolute_difference_in_changes_between_members_as_percent_of_their_mean_size": 13.5}, "ωB97M-V against r²SCAN+rVV10": {"on_each_member's_sign": {"agree": 12, "disagree": 0}, "on_each_pair's_order": {"agree": 61, "disagree": 0, "too_close_to_tell": 5}, "mean_difference": 0.0617, "mean_absolute_difference_as_percent_of_the_mean_size": 2.9, "mean_absolute_difference_in_changes_between_members_as_percent_of_their_mean_size": 4.5}, "RPBE against r²SCAN+rVV10": {"on_each_member's_sign": {"agree": 12, "disagree": 0}, "on_each_pair's_order": {"agree": 50, "disagree": 4, "too_close_to_tell": 12}, "mean_difference": -0.833, "mean_absolute_difference_as_percent_of_the_mean_size": 38.7, "mean_absolute_difference_in_changes_between_members_as_percent_of_their_mean_size": 48.6}}}]}